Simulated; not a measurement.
{"material": "Fm-3m ZrO₂(111) on R-3m GaGeTe(0001)", "family": "junctions of semiconductors and insulators", "design": {"substrate": "GaGeTe", "film": "ZrO2 Fm-3m", "fit": 1}, "method": "One abrupt interface between two stoichiometric slabs in vacuum, at 0 K, with the film strained to the substrate. Indices are on the axes of each space group's standard setting. Each crystal was relaxed beforehand in r²SCAN+rVV10 in VASP. The learned potential PET-MAD ranked its faces and endings, and with D3 chose the arrangement, and but for magnetic metals and some other magnets set the film's thinning and inner displacements and each slab's far face, which DFT holds as they are. r²SCAN+rVV10 in our DFT code (PAW, 480 eV, dipole correction) relaxed up to 6 Å on each side of the interface, and the same atoms of each slab alone, for up to three pairs of endings. The values are those of the pair with the highest work of separation less the cost of its two cuts, which is the potential's less what the bare slabs gain in DFT. Band edges are those of the unstrained bulk crystals in HSE06, plus any spin–orbit shift from r²SCAN in VASP, lined up by the atoms' potentials in each slab's middle, and followed to the interface along any field there.", "check_against_measurements": {"summary": "The valence offsets were compared with published measurements on 103 pairs, whatever face was measured, and the conduction offsets on 40, many of them derived from measured gaps. They were 0.91 and 0.93 eV off (root mean square). Half of the valence offsets were within 0.38 eV, but 19 missed by over 1 eV, and the worst by 3.9 eV. Sorted afterwards, those with a face that is said to be made neutral by a partly filled plane, or with a warning of a field, did no better than predicting no change, and those with a gap of over 6 eV were about 1.2 eV off. The work and the dipole are unchecked. About a fifth of the library was added after this comparison: most of its magnets, ordered alloys and semimetals, every crystal of over 24 atoms, and those with Pr, Nd or a noble gas.", "properties": {"valence offset": {"bar": "missed, with a mean error in a change of 0.92 eV, against a bar of 0.35 and 1.76 for predicting no change", "least_change_taken_as_resolved": "0.95 eV"}, "conduction offset": {"bar": "missed, with a mean error in a change of 0.70 eV, against a bar of 0.35 and 1.42 for predicting no change", "least_change_taken_as_resolved": "0.95 eV"}}}, "known_limit": "Our DFT code often warns that a k-mesh, which is shifted off Γ, lacks the crystal's symmetry. For 107 bulk crystals with that warning, the HSE06 gaps were within 0.1 eV of VASP's. Its effect on the slabs is untested.", "warnings": ["Spin–orbit coupling may close or invert GaGeTe's gap, which these edges don't allow for, so they may be out by a few tenths of an eV.", "Nothing tests how far the two crystals would react in time, or whether this interface could be grown. Other faces, endings or oxygen contents can give very different values."], "substrate": {"formula": "GaGeTe", "space_group": "R-3m", "lattice_lengths_A": [4.054, 4.054, 35.182], "face": "(0001)", "cells_in_the_ending": 1, "outer_planes_before_relaxing": "Te, Ga at 1.3 Å", "on_the_relaxed_bare_face": "each element's outermost atom lies at a depth of 0.0 Å for Te, 1.3 Å for Ga and 3.7 Å for Ge", "hse06_gap_eV": 0.8, "r2scan_rvv10_gap_without_spin_orbit_coupling_eV": 0.51, "spin_orbit_coupling_included": true, "bare_ionisation_energy_eV": 4.62, "bare_electron_affinity_eV": 3.82}, "film": {"formula": "ZrO2", "space_group": "Fm-3m", "lattice_lengths_A": [5.081, 5.081, 5.081], "face": "(111)", "cells_in_the_ending": 1, "outer_planes_before_relaxing": "O, Zr at 0.7 Å, O at 1.5 Å, O at 2.9 Å", "on_the_relaxed_bare_face": "each element's outermost atom lies at a depth of 0.0 Å for O and 0.8 Å for Zr", "note": "The lattice lengths are the unstrained crystal's, and the bare levels the strained film's.", "hse06_gap_eV": 5.0, "r2scan_rvv10_gap_without_spin_orbit_coupling_eV": 3.89, "spin_orbit_coupling_included": true, "bare_ionisation_energy_eV": 8.02, "bare_electron_affinity_eV": 3.02}, "fit": "4 cells of ZrO₂(111) on 3 of GaGeTe(0001), with [1-10] along [10-10], in 42.7 Å² and 120 atoms; the film is strained by −2.3% and −2.3% in the plane and +2.7% along its normal", "values": {"valence_offset_eV": -3.33, "conduction_offset_eV": 0.86, "work_of_separation_J_per_m2": 0.27, "shortest_distance_across_A": 3.33, "interface_dipole_eV": 0.06, "alignment": "straddling (type I), with the lower conduction edge in GaGeTe and the higher valence edge in GaGeTe"}, "standard_errors": {}, "definitions": {"valence_offset_eV": "The film's valence edge less the substrate's.", "conduction_offset_eV": "The film's conduction edge less the substrate's.", "work_of_separation_J_per_m2": "The energy to part the interface into two relaxed slabs, with the film still strained.", "shortest_distance_across_A": "The shortest distance between an atom of the substrate and one of the film.", "interface_dipole_eV": "How far joining raises the film's levels against the substrate's, from where a common vacuum level puts them."}, "search": ["the learned potential PET-MAD, with D3's dispersion, relaxed 32 placings, and has a work of separation of 0.33 J/m² for this one", "GaGeTe ends, before relaxing and in one cell of its face, in Te, Ga at 1.3 Å", "ZrO₂ ends, before relaxing and in one cell of its face, in O, Zr at 0.7 Å, O at 1.5 Å, O at 2.9 Å"], "other_endings": [], "bonding": "shortest distance across 3.33 Å (O–Te, the film's atom first); contacts within 1.17 times their covalent radii and 0.7 Å of both atoms' shortest: none", "structure": {"cell_A": [[0.0, 7.022, 0.0], [-6.081, -3.511, 0.0], [0.0, 0.0, 56.0]], "symbols": "Te Ga Ge Ge Ga Te Te Ga Ge Ge Ga Te Te Ga Ge Ge Ga Te Te Ga Ge Ge Ga Te Te Ga Ge Ge Ga Te Te Ga Ge Ge Ga Te O Zr O O Zr O O Zr O O Zr O O Zr O O Zr O O Zr O O Zr O O Zr O O Zr O O Zr O O Zr O O Zr O O Zr O O Zr O O Zr O O Zr O O Zr O O Zr O O Zr O O Zr O O Zr O O Zr O O Zr O O Zr O O Zr O O Zr O O Zr O", "substrate_atoms": 36, "positions_from_the_learned_potential_A": [[-4.05, 0.0, 6.68], [-2.02, 1.17, 7.93], [-2.03, 1.17, 10.36], [-4.05, 2.34, 11.17], [-4.05, 2.34, 13.59], [-2.03, 3.51, 14.85], [-4.05, 2.34, 18.42], [-6.08, 3.51, 19.68], [-2.03, 3.51, 22.1], [-2.03, 1.17, 22.89], [-2.03, 1.17, 25.31], [-4.04, 2.32, 26.58], [-6.07, 3.51, 6.68], [-4.05, 4.68, 7.93], [-4.05, 4.68, 10.36], [-6.08, -1.17, 11.17], [-0.0, 2.34, 13.59], [-4.05, -0.0, 14.85], [-6.08, -1.17, 18.42], [-2.03, 3.51, 19.68], [-4.05, -0.0, 22.1], [-4.06, -2.34, 22.92], [-4.06, -2.34, 25.37], [-0.03, 2.33, 26.59], [-2.02, 3.51, 6.68], [-6.07, 1.17, 7.93], [-6.08, 1.17, 10.36], [-2.03, 5.85, 11.17], [-2.03, 5.85, 13.59], [-0.0, 7.02, 14.85], [-2.03, 5.85, 18.42], [-4.05, -0.0, 19.68], [-0.0, 7.02, 22.1], [-0.0, 4.68, 22.92], [-0.0, 4.67, 25.35], [-2.03, -1.14, 26.56], [-2.9, -0.29, 49.32], [-3.92, -2.06, 48.48], [-1.89, 4.97, 47.71], [-3.91, -2.05, 46.29], [-1.89, 4.97, 45.51], [-2.9, -0.29, 44.75], [-1.89, 4.97, 43.28], [-2.9, -0.29, 42.51], [-3.91, -2.05, 41.74], [-2.9, -0.29, 40.26], [-3.91, -2.05, 39.5], [-1.89, 4.97, 38.73], [-3.91, -2.05, 37.25], [-1.89, 4.97, 36.48], [-2.9, -0.29, 35.72], [-1.89, 4.97, 34.24], [-2.9, -0.3, 33.49], [-3.91, -2.05, 32.69], [-2.9, -0.29, 31.28], [-3.91, -2.06, 30.53], [-1.89, 4.95, 29.68], [-2.9, 3.22, 49.32], [-3.92, 1.46, 48.48], [-1.89, 1.46, 47.71], [-3.91, 1.46, 46.29], [-1.89, 1.46, 45.51], [-2.9, 3.22, 44.75], [-1.89, 1.46, 43.28], [-2.9, 3.22, 42.51], [-3.91, 1.46, 41.74], [-2.9, 3.22, 40.26], [-3.91, 1.46, 39.5], [-1.89, 1.46, 38.73], [-3.91, 1.46, 37.25], [-1.89, 1.46, 36.48], [-2.9, 3.22, 35.72], [-1.88, 1.46, 34.23], [-2.9, 3.21, 33.49], [-3.92, 1.46, 32.7], [-2.9, 3.2, 31.27], [-3.9, 1.45, 30.51], [-1.88, 1.45, 29.64], [-5.94, -2.05, 49.32], [-0.88, -0.3, 48.48], [-4.93, 3.22, 47.71], [-0.87, -0.29, 46.29], [-4.93, 3.22, 45.51], [-5.94, -2.05, 44.75], [-4.93, 3.22, 43.28], [-5.94, -2.05, 42.51], [-0.87, -0.29, 41.74], [-5.94, -2.05, 40.26], [-0.87, -0.29, 39.5], [-4.93, 3.22, 38.73], [-0.87, -0.29, 37.25], [-4.93, 3.22, 36.48], [-5.94, -2.05, 35.72], [-4.93, 3.22, 34.24], [-5.94, -2.05, 33.49], [-0.87, -0.3, 32.7], [-5.95, -2.04, 31.29], [-0.87, -0.29, 30.53], [-4.94, 3.25, 29.66], [-5.94, 1.46, 49.32], [-0.88, 3.21, 48.48], [-4.93, -0.3, 47.71], [-0.87, 3.22, 46.29], [-4.93, -0.29, 45.51], [-5.94, 1.46, 44.75], [-4.93, -0.29, 43.28], [-5.94, 1.46, 42.51], [-0.87, 3.22, 41.74], [-5.94, 1.46, 40.26], [-0.87, 3.22, 39.5], [-4.93, -0.29, 38.73], [-0.87, 3.22, 37.25], [-4.93, -0.29, 36.48], [-5.94, 1.46, 35.72], [-4.92, -0.3, 34.24], [-5.94, 1.46, 33.49], [-0.88, 3.23, 32.7], [-5.93, 1.46, 31.26], [-0.87, 3.22, 30.52], [-4.91, -0.3, 29.66]], "relaxed_positions_A": [[-4.05, 0.0, 6.68], [-2.02, 1.17, 7.93], [-2.03, 1.17, 10.36], [-4.05, 2.34, 11.17], [-4.05, 2.34, 13.59], [-2.03, 3.51, 14.85], [-4.05, 2.34, 18.42], [-6.08, 3.51, 19.68], [-2.03, 3.51, 22.1], [-2.02, 1.17, 22.88], [-2.02, 1.18, 25.29], [-4.04, 2.32, 26.58], [-6.07, 3.51, 6.68], [-4.05, 4.68, 7.93], [-4.05, 4.68, 10.36], [-6.08, -1.17, 11.17], [0.0, 2.34, 13.59], [-4.05, 0.0, 14.85], [-6.08, -1.17, 18.42], [-2.03, 3.51, 19.68], [-4.05, 0.0, 22.1], [-4.05, -2.34, 22.9], [-4.06, -2.34, 25.33], [-0.02, 2.34, 26.58], [-2.02, 3.51, 6.68], [-6.07, 1.17, 7.93], [-6.08, 1.17, 10.36], [-2.03, 5.85, 11.17], [-2.03, 5.85, 13.59], [0.0, 7.02, 14.85], [-2.03, 5.85, 18.42], [-4.05, 0.0, 19.68], [0.0, 7.02, 22.1], [0.0, 4.68, 22.9], [0.01, 4.68, 25.32], [-2.02, -1.14, 26.55], [-2.9, -0.3, 49.38], [-3.92, -2.06, 48.54], [-1.89, 4.97, 47.77], [-3.91, -2.05, 46.35], [-1.89, 4.97, 45.57], [-2.9, -0.3, 44.81], [-1.89, 4.97, 43.34], [-2.9, -0.3, 42.57], [-3.91, -2.05, 41.8], [-2.9, -0.3, 40.32], [-3.91, -2.05, 39.55], [-1.89, 4.97, 38.79], [-3.91, -2.05, 37.31], [-1.89, 4.97, 36.54], [-2.9, -0.3, 35.77], [-1.89, 4.97, 34.3], [-2.9, -0.3, 33.52], [-3.91, -2.06, 32.74], [-2.9, -0.28, 31.33], [-3.92, -2.05, 30.56], [-1.89, 4.95, 29.75], [-2.9, 3.21, 49.38], [-3.92, 1.45, 48.54], [-1.89, 1.46, 47.77], [-3.91, 1.46, 46.35], [-1.89, 1.46, 45.57], [-2.9, 3.21, 44.81], [-1.89, 1.46, 43.34], [-2.9, 3.21, 42.57], [-3.91, 1.46, 41.8], [-2.9, 3.21, 40.32], [-3.91, 1.46, 39.55], [-1.89, 1.46, 38.79], [-3.91, 1.46, 37.31], [-1.89, 1.46, 36.54], [-2.9, 3.21, 35.77], [-1.88, 1.46, 34.29], [-2.9, 3.21, 33.52], [-3.92, 1.46, 32.76], [-2.9, 3.19, 31.32], [-3.91, 1.45, 30.54], [-1.88, 1.45, 29.71], [-5.94, -2.05, 49.38], [-0.88, -0.3, 48.54], [-4.93, 3.21, 47.77], [-0.87, -0.3, 46.35], [-4.93, 3.21, 45.57], [-5.94, -2.05, 44.81], [-4.93, 3.21, 43.34], [-5.94, -2.05, 42.57], [-0.87, -0.3, 41.8], [-5.94, -2.05, 40.32], [-0.87, -0.3, 39.55], [-4.93, 3.21, 38.79], [-0.87, -0.3, 37.31], [-4.93, 3.21, 36.54], [-5.94, -2.05, 35.77], [-4.93, 3.22, 34.3], [-5.94, -2.05, 33.52], [-0.87, -0.31, 32.74], [-5.95, -2.04, 31.34], [-0.87, -0.29, 30.55], [-4.94, 3.25, 29.73], [-5.94, 1.46, 49.38], [-0.88, 3.21, 48.54], [-4.93, -0.3, 47.77], [-0.87, 3.21, 46.35], [-4.93, -0.3, 45.57], [-5.94, 1.46, 44.81], [-4.93, -0.3, 43.34], [-5.94, 1.46, 42.57], [-0.87, 3.21, 41.8], [-5.94, 1.46, 40.32], [-0.87, 3.21, 39.55], [-4.93, -0.3, 38.79], [-0.87, 3.21, 37.31], [-4.93, -0.3, 36.54], [-5.94, 1.46, 35.77], [-4.93, -0.31, 34.29], [-5.94, 1.46, 33.52], [-0.88, 3.23, 32.75], [-5.93, 1.46, 31.31], [-0.88, 3.21, 30.55], [-4.91, -0.31, 29.72]], "largest_force_eV_per_A": 0.059}, "run_times": ["structure search with the learned potential PET-MAD and D3 (120 atoms): 227 s on 16 vCPUs (AMD EPYC).", "r²SCAN+rVV10 potentials and edges of a bulk crystal in our DFT code, 2 runs (3 to 6 atoms): 3 to 5 s each on 16 vCPUs (AMD EPYC).", "HSE06 band edges of a bulk crystal in our DFT code, 2 runs (3 to 6 atoms): 7 to 15 s each on 16 vCPUs (AMD EPYC, Intel Xeon).", "r²SCAN+rVV10 relaxation of a slab in our DFT code, 3 runs (36 to 120 atoms): 71 to 674 s each on 16 vCPUs (AMD EPYC).", "r²SCAN+rVV10 single point of a slab in our DFT code, 3 runs (36 to 120 atoms): 24 to 169 s each on 16 vCPUs (AMD EPYC)."]}